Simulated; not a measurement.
{"material": "I4₁md NbAs(001) on P-43m Cu₃VS₄(100)", "family": "metals on semiconductors and insulators", "design": {"substrate": "Cu3VS4", "film": "NbAs", "fit": 1}, "method": "One abrupt interface between two stoichiometric slabs in vacuum, at 0 K, with the film strained to the substrate. The bulk runs that line the slabs up are on that build too, but HSE06's edges are from an earlier one, and keep the places that they have there against the middle of r²SCAN+rVV10's gap. Indices are on the axes of each space group's standard setting. Each crystal was relaxed beforehand in r²SCAN+rVV10 in VASP. The learned potential PET-MAD ranked its faces and endings, and with D3 chose the arrangement, and but for magnetic metals and some other magnets set the film's thinning and inner displacements and each slab's far face, which DFT holds as they are. On earlier builds of our DFT code (PAW, 480 eV, dipole correction), r²SCAN+rVV10 first relaxed up to 6 Å on each side of the interface, and the same atoms of each slab alone, for up to three pairs of endings. The reported pair is the one that then had the highest work of separation less the cost of its two cuts, which is the potential's less what the bare slabs gain in DFT. The (001) of NbAs is cut with its metal outermost. Wherever its bare slab's outer plane isn't yet wholly of As, the method starts that slab again with its outer bilayer slid and turned over, so that each Nb lies over an atom of As in the next bilayer, and each As over one of Nb. The film is then joined to the substrate again. PET-MAD, with D3, tries 48 placings of the two relaxed slabs as rigid bodies, and r²SCAN+rVV10 relaxes the best. That cell ends 0.20 J/m² below the first, so it's reported, and its positions from the learned potential are that placing's. In the reported joined cell, NbAs's outer plane is wholly of As. The other bare slab is the search's own, and may not be its lowest. Band edges are those of the unstrained bulk crystals in HSE06, plus any spin–orbit shift, lined up by the atoms' potentials in each slab's middle, and followed to the interface along any field there. The spin–orbit shifts of Cu₃VS₄ are from r²SCAN in VASP.", "check_against_measurements": {"summary": "The barriers were compared with published measurements on 249 pairs, whatever face was measured and with a pair's two barriers related by its measured gap, and were 0.45 eV off for electrons and 0.53 for holes (root mean square), with the largest misses on wide gaps. Their differences between two substrates under one metal beat predicting none, though for electrons only narrowly without the gaps of over 5 eV, but those between two metals on one substrate didn't: they were 0.44 eV off against 0.38, though 70% of those measured at 0.2 eV or more had the right sign. The works were compared with those of 62 pairs, mostly from liquid drops on ceramics or glass and then raised by 28% (the median by which the solid metals' calculated surface energies exceed their liquids' measured surface tensions), and were 0.76 J/m² too high on average, most of all on nitrides, SiC and diamond, and their differences were worse than predicting none (1.04 against 0.54 J/m²). The dipole is unchecked. Where two metals' barriers were calculated to differ by 0.65 eV or more, the measured difference was typically a third of that, so a ranking of metals is the calculation's, and may not hold in real contacts. The 25 electron barriers that were calculated at 0.6 eV or less, with 1.5 eV or more for holes, were 0.5 eV too low on average. About a fifth of the library was added after this comparison: most of its magnets, ordered alloys and semimetals, every crystal of over 24 atoms, and those with Pr, Nd or a noble gas. Eleven electron barriers with those metals, seven of them Cr's, were then 0.77 eV off, or 0.43 without Cr on BN, which was 2.2 eV too low. Three more were stopped unfinished.", "properties": {"electron barrier": {"bar": "missed, with an error in a change of substrate of 0.63 eV, against a bar of 0.40 and 1.31 for predicting no change", "least_change_taken_as_resolved": "0.65 eV"}, "hole barrier": {"bar": "missed, with an error in a change of substrate of 0.80 eV, against a bar of 0.40 and 1.71 for predicting no change", "least_change_taken_as_resolved": "0.8 eV"}}, "failed": {"a barrier's change between two metals on one substrate": "an error of 0.44 eV, against a bar of 0.40 and 0.38 for predicting no change", "work of separation": "an error in a change of 1.04 J/m², against a bar of 0.45 and 0.54 for predicting no change"}}, "known_limit": "Against measurements of liquid metals on crystals with a gap, this method's works of separation did worse than predicting no change. They are those of ideal, clean faces, and can be many times the measured ones, above all on diamond, SiC and nitrides.", "warnings": ["Nothing tests how far the two crystals would react in time, or whether this interface could be grown. Other faces, endings or oxygen contents can give very different values."], "caution": "Some of these results are doubtful; see the notes after them.", "substrate": {"formula": "Cu3VS4", "space_group": "P-43m", "lattice_lengths_A": [5.342, 5.342, 5.342], "face": "(100)", "cells_in_the_ending": 2, "outer_planes_before_relaxing": "Cu, S₄ at 1.4 Å, Cu₄V₂ at 2.7 Å", "on_the_relaxed_bare_face": "each element's outermost atom lies at a depth of 0.0 Å for S, 1.2 Å for Cu and 1.3 Å for V", "hse06_gap_eV": 2.0, "r2scan_rvv10_gap_without_spin_orbit_coupling_eV": 1.19, "spin_orbit_coupling_included": true, "bare_ionisation_energy_eV": 6.42, "bare_electron_affinity_eV": 4.42}, "film": {"formula": "NbAs", "space_group": "I4_1md", "lattice_lengths_A": [3.454, 3.454, 11.718], "face": "(001)", "cells_in_the_ending": 1, "outer_planes_before_relaxing": "Nb, As at 1.0 Å, Nb at 2.9 Å", "on_the_relaxed_bare_face": "each element's outermost atom lies at a depth of 0.0 Å for As and 1.1 Å for Nb", "note": "The lattice lengths are the unstrained crystal's, and the bare levels the strained film's.", "bare_work_function_eV": 4.39}, "fit": "5 cells of NbAs(001) on 2 of Cu₃VS₄(100), in 57.1 Å² and 120 atoms; the film is strained by −2.2% and −2.2% in the plane and +2.4% along its normal", "values": {"electron_barrier_eV": 0.51, "hole_barrier_eV": 1.49, "work_of_separation_J_per_m2": 0.35, "shortest_distance_across_A": 3.11, "interface_dipole_eV": -0.54}, "standard_errors": {}, "definitions": {"electron_barrier_eV": "The substrate's conduction edge less the Fermi level.", "hole_barrier_eV": "The Fermi level less the substrate's valence edge.", "work_of_separation_J_per_m2": "The energy to part the interface into two relaxed slabs, with the film still strained.", "shortest_distance_across_A": "The shortest distance between an atom of the substrate and one of the film.", "interface_dipole_eV": "How far joining raises the film's levels against the substrate's, from where a common vacuum level puts them."}, "search": ["the learned potential PET-MAD, with D3's dispersion, relaxed 32 placings, and has a work of separation of 2.46 J/m² for the first joined cell, against its own bare slabs", "Cu₃VS₄(100) is made neutral by a partly filled outer plane, and ends, before relaxing and in 2 cells of its face, in Cu, S₄ at 1.4 Å, Cu₄V₂ at 2.7 Å", "NbAs ends, before relaxing and in one cell of its face, in Nb, As at 1.0 Å, Nb at 2.9 Å"], "other_endings": [], "bonding": "shortest distance across 3.11 Å (As–S, the film's atom first); contacts within 1.17 times their covalent radii and 0.7 Å of both atoms' shortest: none", "structure": {"cell_A": [[5.342, 5.342, 0.0], [-5.342, 5.342, 0.0], [0.0, 0.0, 51.2]], "symbols": "Cu S S S S Cu Cu V Cu Cu V S S S S Cu Cu S S S S Cu Cu V Cu Cu V S S S S Cu Cu S S S S Cu Cu V Cu Cu V S S S S Cu Cu S S S S Cu Cu V Cu Cu V S S S S Cu Cu S S S S Cu Cu V Cu Cu V S S S S Cu As Nb As Nb As Nb As Nb As Nb As Nb As Nb As Nb As Nb As Nb As Nb As Nb As Nb As Nb As Nb As Nb As Nb As Nb As Nb As Nb", "substrate_atoms": 80, "positions_from_the_learned_potential_A": [[2.66, 2.67, 6.69], [-1.38, 9.3, 7.86], [1.37, 1.37, 7.86], [-1.42, 3.92, 7.83], [1.41, 6.75, 7.83], [0.0, 7.97, 9.12], [2.63, 5.35, 9.12], [-2.67, 8.01, 9.17], [-0.01, 2.7, 9.12], [-2.64, 5.33, 9.12], [2.67, 8.01, 9.07], [1.4, 3.94, 10.42], [-1.41, 6.74, 10.42], [1.4, 9.28, 10.38], [3.94, 6.74, 10.38], [2.67, 2.67, 11.82], [-2.67, 2.67, 11.78], [3.95, 3.95, 13.2], [1.4, 1.4, 13.2], [-1.4, 3.95, 13.2], [1.4, 6.74, 13.2], [-0.0, 8.01, 14.47], [2.67, 5.34, 14.47], [2.67, 2.67, 14.47], [0.0, 2.67, 14.47], [-2.67, 5.34, 14.47], [-2.67, 2.67, 14.47], [1.4, 3.95, 15.75], [-1.4, 6.74, 15.75], [-3.95, 3.95, 15.75], [-1.4, 1.4, 15.75], [2.67, 2.67, 17.14], [-2.67, 2.67, 17.14], [3.95, 3.95, 18.54], [1.4, 1.4, 18.54], [-1.4, 3.95, 18.54], [1.4, 6.74, 18.54], [-0.0, 8.01, 19.81], [2.67, 5.34, 19.81], [2.67, 2.67, 19.81], [0.0, 2.67, 19.81], [-2.67, 5.34, 19.81], [-2.67, 2.67, 19.81], [1.4, 3.95, 21.09], [-1.4, 6.74, 21.09], [-3.95, 3.95, 21.09], [-1.4, 1.4, 21.09], [2.67, 2.67, 22.48], [-2.67, 2.67, 22.48], [3.95, 3.95, 23.88], [1.4, 1.4, 23.88], [-1.4, 3.95, 23.88], [1.4, 6.74, 23.88], [-0.0, 8.01, 25.16], [2.67, 5.34, 25.16], [2.67, 2.67, 25.16], [0.0, 2.67, 25.16], [-2.67, 5.34, 25.16], [-2.67, 2.67, 25.16], [1.4, 3.95, 26.43], [-1.4, 6.74, 26.43], [-3.95, 3.95, 26.43], [-1.4, 1.4, 26.43], [-2.67, 8.01, 27.83], [-2.67, 2.67, 27.81], [-1.4, 9.28, 29.22], [1.4, 1.4, 29.22], [-1.39, 3.95, 29.21], [1.39, 6.74, 29.21], [0.0, 8.06, 30.51], [2.72, 5.35, 30.51], [2.67, 2.67, 30.52], [-0.0, 2.63, 30.51], [-2.72, 5.34, 30.51], [-2.67, 2.67, 30.54], [1.41, 3.93, 31.8], [-1.41, 6.75, 31.8], [1.43, 9.25, 31.79], [-1.43, 1.43, 31.79], [0.0, 5.34, 30.62], [1.44, 2.88, 44.51], [2.5, 5.02, 43.53], [0.9, 4.49, 41.53], [3.04, 3.42, 40.51], [2.5, 5.02, 38.56], [1.44, 2.89, 37.55], [-0.7, 9.3, 34.71], [0.37, 0.75, 35.78], [-1.77, 1.81, 44.51], [-0.7, 3.95, 43.53], [-2.3, 3.42, 41.53], [-0.17, 2.35, 40.51], [-0.7, 3.96, 38.56], [-1.77, 1.82, 37.55], [-1.77, 1.82, 34.71], [2.5, 5.02, 35.78], [-2.84, 5.02, 44.51], [-1.77, 7.16, 43.53], [-3.37, 6.63, 41.53], [-1.24, 5.56, 40.51], [-1.77, 7.16, 38.56], [-2.84, 5.02, 37.55], [-2.84, 5.02, 34.71], [-0.7, 3.96, 35.78], [-0.7, 9.29, 44.51], [0.37, 0.75, 43.53], [4.11, 5.56, 41.53], [-4.44, 4.49, 40.51], [0.37, 0.75, 38.56], [-0.7, 9.3, 37.55], [1.43, 2.89, 34.71], [-1.77, 7.16, 35.78], [0.37, 6.09, 44.51], [1.43, 8.22, 43.53], [-0.17, 7.69, 41.53], [1.97, 6.63, 40.51], [1.43, 8.23, 38.56], [0.37, 6.09, 37.55], [0.37, 6.09, 34.71], [1.43, 8.23, 35.78]], "relaxed_positions_A": [[2.66, 2.67, 6.69], [-1.38, 9.3, 7.86], [1.37, 1.37, 7.86], [-1.42, 3.92, 7.83], [1.41, 6.75, 7.83], [0.0, 7.97, 9.12], [2.63, 5.35, 9.12], [-2.67, 8.01, 9.17], [-0.01, 2.7, 9.12], [-2.64, 5.33, 9.12], [2.67, 8.01, 9.07], [1.4, 3.94, 10.42], [-1.41, 6.74, 10.42], [1.4, 9.28, 10.38], [3.94, 6.74, 10.38], [2.67, 2.67, 11.82], [-2.67, 2.67, 11.78], [3.95, 3.95, 13.2], [1.4, 1.4, 13.2], [-1.4, 3.95, 13.2], [1.4, 6.74, 13.2], [0.0, 8.01, 14.47], [2.67, 5.34, 14.47], [2.67, 2.67, 14.47], [0.0, 2.67, 14.47], [-2.67, 5.34, 14.47], [-2.67, 2.67, 14.47], [1.4, 3.95, 15.75], [-1.4, 6.74, 15.75], [-3.95, 3.95, 15.75], [-1.4, 1.4, 15.75], [2.67, 2.67, 17.14], [-2.67, 2.67, 17.14], [3.95, 3.95, 18.54], [1.4, 1.4, 18.54], [-1.4, 3.95, 18.54], [1.4, 6.74, 18.54], [0.0, 8.01, 19.81], [2.67, 5.34, 19.81], [2.67, 2.67, 19.81], [0.0, 2.67, 19.81], [-2.67, 5.34, 19.81], [-2.67, 2.67, 19.81], [1.4, 3.95, 21.09], [-1.4, 6.74, 21.09], [-3.95, 3.95, 21.09], [-1.4, 1.4, 21.09], [2.67, 2.67, 22.48], [-2.67, 2.67, 22.48], [3.95, 3.95, 23.88], [1.4, 1.4, 23.88], [-1.4, 3.95, 23.88], [1.4, 6.74, 23.88], [0.0, 8.01, 25.16], [2.67, 5.34, 25.16], [2.67, 2.67, 25.16], [0.0, 2.67, 25.16], [-2.67, 5.34, 25.16], [-2.67, 2.67, 25.16], [1.4, 3.95, 26.43], [-1.4, 6.74, 26.43], [-3.95, 3.95, 26.43], [-1.4, 1.4, 26.43], [-2.67, 8.0, 27.82], [-2.68, 2.67, 27.8], [-1.38, 9.26, 29.21], [1.4, 1.38, 29.22], [-1.42, 3.97, 29.21], [1.37, 6.73, 29.19], [-0.01, 8.03, 30.53], [2.71, 5.33, 30.45], [2.67, 2.67, 30.49], [-0.01, 2.64, 30.47], [-2.75, 5.33, 30.57], [-2.67, 2.65, 30.51], [1.41, 3.94, 31.76], [-1.45, 6.77, 31.84], [1.44, 9.19, 31.83], [-1.41, 1.39, 31.72], [-0.04, 5.36, 30.68], [1.44, 2.9, 44.53], [2.51, 5.03, 43.55], [0.91, 4.5, 41.55], [3.04, 3.44, 40.54], [2.51, 5.04, 38.58], [1.44, 2.9, 37.59], [-0.7, 9.33, 34.7], [0.38, 0.76, 35.81], [-1.76, 1.83, 44.53], [-0.7, 3.96, 43.55], [-2.3, 3.43, 41.55], [-0.16, 2.37, 40.54], [-0.69, 3.97, 38.59], [-1.77, 1.84, 37.59], [-1.77, 1.84, 34.79], [2.51, 5.04, 35.81], [-2.83, 5.03, 44.53], [-1.77, 7.17, 43.55], [-3.37, 6.64, 41.55], [-1.23, 5.57, 40.54], [-1.76, 7.18, 38.58], [-2.83, 5.04, 37.58], [-2.83, 5.05, 34.76], [-0.7, 3.98, 35.8], [-0.69, 9.31, 44.53], [0.37, 0.76, 43.55], [4.11, 5.57, 41.55], [-4.44, 4.5, 40.54], [0.37, 0.76, 38.59], [-0.7, 9.31, 37.56], [1.44, 2.9, 34.77], [-1.76, 7.19, 35.78], [0.37, 6.1, 44.53], [1.44, 8.24, 43.55], [-0.16, 7.71, 41.55], [1.97, 6.64, 40.54], [1.44, 8.25, 38.58], [0.38, 6.11, 37.56], [0.38, 6.1, 34.72], [1.44, 8.24, 35.78]], "largest_force_eV_per_A": 0.034}, "notes_on_the_results": {"warnings": ["Cu₃VS₄'s bare levels, and so the dipole, are those of its partly filled plane, and may be far from a real surface's. So may the line-up, where the crystals hardly bond.", "The joined cell has rearranged, moving an atom of Cu in Cu₃VS₄ by 3.8 Å and an atom of Nb in NbAs by 2.1 Å, and another search could end elsewhere.", "Alone, the slab of Cu₃VS₄ has rearranged, moving an atom of Cu by 3.8 Å, much as in the joined cell. Its bare levels are that slab's, and the work is measured against it.", "Alone, the slab of NbAs has rearranged, moving an atom of Nb by 2.1 Å, much as in the joined cell. Its bare levels are that slab's, and the work is measured against it.", "The new slab is one more start, and not a search of the face's reconstructions, and the second joined cell is one more placing. A lower joined cell would have a higher work, and could have another line-up and dipole. The comparison with measurements had each search's own bare slabs and joined cell, so it doesn't test a work that is found this way."]}, "run_times": ["structure search with the learned potential PET-MAD and D3 (120 atoms): 261 s on 16 vCPUs (AMD EPYC).", "r²SCAN+rVV10 potentials and edges of a bulk crystal in our DFT code (8 atoms): 8 s on 16 vCPUs (AMD EPYC).", "HSE06 band edges of a bulk crystal in our DFT code (8 atoms): 13 s on 16 vCPUs (AMD EPYC).", "r²SCAN+rVV10 relaxation of a slab in our DFT code, 3 runs (40 to 120 atoms): 50 to 660 s each on 16 vCPUs (AMD EPYC, Intel Xeon).", "r²SCAN+rVV10 single point of a slab in our DFT code, 3 runs (40 to 120 atoms): 25 to 289 s each on 16 vCPUs (AMD EPYC).", "r²SCAN+rVV10 single point of a slab in our DFT code, 2 runs (120 atoms): 186 to 712 s each on 16 vCPUs (AMD EPYC, Intel Xeon).", "r²SCAN+rVV10 single point of a slab in our DFT code, 3 runs (40 to 80 atoms): 35 to 90 s each on 8 vCPUs (AMD EPYC).", "potentials and band edges of a bulk crystal in our DFT code, in r²SCAN+rVV10 (8 atoms): 8 s on 16 vCPUs (Intel Xeon).", "r²SCAN+rVV10 relaxation of a slab in our DFT code (40 atoms): 55 s on 8 vCPUs (AMD EPYC).", "search of a film's placings with the learned potential PET-MAD and D3 (120 atoms): 50 s on 16 vCPUs (Intel Xeon).", "r²SCAN+rVV10 relaxation of a slab in our DFT code (120 atoms): 119 s on 16 vCPUs (AMD EPYC).", "HSE06 band edges of Cu₃VS₄, at listed points and over the zone, in our DFT code (8 atoms): 15 s on 16 vCPUs (Intel Xeon)."]}